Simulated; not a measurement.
{"formula": "NaAcTiO4", "space_group": "P4/nmm", "property": "band gap", "method": {"name": "HSE06, without phonons or spin–orbit coupling, but for the values that name the coupling", "program": "dft"}, "notes": ["HSE06's band edges were sought on its k-mesh, at points where the ground state's bands lie at or near their edges, and where its own levels pointed to a narrower gap. So a place that symmetry doesn't fix is usually taken from those bands, and is only rough.", "The change that spin–orbit coupling makes to the gap is from HSE06 made self-consistent with it.", "Coordinates of k are in the reciprocal axes of the conventional cell."], "values": {"band_gap_eV": 4.18, "gap_type": "indirect", "valence_top_at": "near k = (0.44, 0.44, 0.08)", "conduction_bottom_at": "Γ", "least_direct_gap_eV": 4.38, "least_direct_gap_at": "Γ", "band_gap_with_spin_orbit_eV": 4.08, "least_direct_gap_with_spin_orbit_eV": 4.21}, "structure": {"origin_choice": 2, "cell": {"a": 3.794, "c": 13.438}, "sites": [["Na", "2c", 0.25, 0.25, 0.0831], ["Ac", "2c", 0.25, 0.25, 0.3854], ["Ti", "2c", 0.25, 0.25, 0.7848], ["O", "2c", 0.25, 0.25, 0.5749], ["O", "2c", 0.25, 0.25, 0.9135], ["O", "4f", 0.75, 0.25, 0.2501]], "relaxed_in": "r²SCAN", "starting_structure": "a guess, made by putting other elements into another crystal's structure, and relaxing or resizing it with learned potentials"}, "ground_state": {"method": "r²SCAN", "program": "dft", "energy_above_hull_meV_per_atom": 5, "band_gap_eV": 2.96, "band_gap_with_spin_orbit_eV": 2.89, "magnetic_order": "none"}, "notes_on_the_results": {"on_the_method": {"known_error": "In our tests on 35 oxides of early transition metals to which it gave over 4 eV, HSE06's gap was always wider than the measured one, mostly an edge of absorption, by 1.0 eV on average."}}, "run_times": {"this_property": ["HSE06 single point with band energies, 2 runs (14 atoms): 12 s (18 k-points, bands at 1 k-point) and 19 s (50 k-points, bands at 7 k-points) on 16 vCPUs (Intel Xeon).", "HSE06+SOC single point with band energies (14 atoms, 18 k-points, bands at 1 k-point): 1.9 min on 32 vCPUs (Intel Xeon).", "Together these used 71 vCPU-minutes."]}}